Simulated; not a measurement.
{"material": "P4/mmm TiAlN₂(001) [rock salt (100)] on I4/mmm Ba₂ZrO₄(001)", "family": "metals on semiconductors and insulators", "design": {"substrate": "Ba2ZrO4", "film": "TiAlN2", "fit": 1}, "method": "One abrupt interface between two stoichiometric slabs in vacuum, at 0 K, with the film strained to the substrate. Indices are on the axes of each space group's standard setting. Each crystal was relaxed beforehand in r²SCAN+rVV10 in VASP. The learned potential PET-MAD ranked its faces and endings, and with D3 chose the arrangement, and but for magnetic metals and some other magnets set the film's thinning and inner displacements and each slab's far face, which DFT holds as they are. r²SCAN+rVV10 in our DFT code (PAW, 480 eV, dipole correction) relaxed up to 6 Å on each side of the interface, and the same atoms of each slab alone, for up to three pairs of endings. The values are those of the pair with the highest work of separation less the cost of its two cuts, which is the potential's less what the bare slabs gain in DFT. Band edges are those of the unstrained bulk crystals in HSE06, plus any spin–orbit shift from r²SCAN in VASP, lined up by the atoms' potentials in each slab's middle, and followed to the interface along any field there.", "check_against_measurements": {"summary": "The barriers were compared with published measurements on 249 pairs, whatever face was measured and with a pair's two barriers related by its measured gap, and were 0.45 eV off for electrons and 0.53 for holes (root mean square), with the largest misses on wide gaps. Their differences between two substrates under one metal beat predicting none, though for electrons only narrowly without the gaps of over 5 eV, but those between two metals on one substrate didn't: they were 0.44 eV off against 0.38, though 70% of those measured at 0.2 eV or more had the right sign. The works were compared with those of 62 pairs, mostly from liquid drops on ceramics or glass and then raised by 28% (the median by which the solid metals' calculated surface energies exceed their liquids' measured surface tensions), and were 0.76 J/m² too high on average, most of all on nitrides, SiC and diamond, and their differences were worse than predicting none (1.04 against 0.54 J/m²). The dipole is unchecked. Where two metals' barriers were calculated to differ by 0.65 eV or more, the measured difference was typically a third of that, so a ranking of metals is the calculation's, and may not hold in real contacts. The 25 electron barriers that were calculated at 0.6 eV or less, with 1.5 eV or more for holes, were 0.5 eV too low on average. About a fifth of the library was added after this comparison: most of its magnets, ordered alloys and semimetals, every crystal of over 24 atoms, and those with Pr, Nd or a noble gas. Eleven electron barriers with those metals, seven of them Cr's, were then 0.77 eV off, or 0.43 without Cr on BN, which was 2.2 eV too low. Three more were stopped unfinished.", "properties": {"electron barrier": {"bar": "missed, with an error in a change of substrate of 0.63 eV, against a bar of 0.40 and 1.31 for predicting no change", "least_change_taken_as_resolved": "0.65 eV"}, "hole barrier": {"bar": "missed, with an error in a change of substrate of 0.80 eV, against a bar of 0.40 and 1.71 for predicting no change", "least_change_taken_as_resolved": "0.8 eV"}}, "failed": {"a barrier's change between two metals on one substrate": "an error of 0.44 eV, against a bar of 0.40 and 0.38 for predicting no change", "work of separation": "an error in a change of 1.04 J/m², against a bar of 0.45 and 0.54 for predicting no change"}}, "known_limit": "Against measurements of liquid metals on crystals with a gap, this method's works of separation did worse than predicting no change. They are those of ideal, clean faces, and can be many times the measured ones, above all on diamond, SiC and nitrides. Our DFT code often warns that a k-mesh, which is shifted off Γ, lacks the crystal's symmetry. For 107 bulk crystals with that warning, the HSE06 gaps were within 0.1 eV of VASP's. Its effect on the slabs is untested.", "warnings": ["Under this face, TiAlN₂'s ordered cell has planes with unlike shares of Al and Ti, where a random alloy's are alike. So its bare levels and the values belong to this ordering and ending, and needn't be the alloy's.", "TiAlN₂ is a small ordered cell, which stands for a crystal whose mixed atoms are usually disordered.", "Nothing tests how far the two crystals would react in time, or whether this interface could be grown. Other faces, endings or oxygen contents can give very different values."], "caution": "Some of these results are doubtful; see the notes after them.", "substrate": {"formula": "Ba2ZrO4", "space_group": "I4/mmm", "lattice_lengths_A": [4.182, 4.182, 13.431], "face": "(001)", "cells_in_the_ending": 1, "outer_planes_before_relaxing": "BaO, ZrO₂ at 2.1 Å", "on_the_relaxed_bare_face": "each element's outermost atom lies at a depth of 0.0 Å for O, 0.1 Å for Ba and 2.1 Å for Zr", "hse06_gap_eV": 4.61, "r2scan_rvv10_gap_without_spin_orbit_coupling_eV": 3.61, "spin_orbit_coupling_included": true, "bare_ionisation_energy_eV": 4.77, "bare_electron_affinity_eV": 0.16}, "film": {"formula": "TiAlN2", "space_group": "P4/mmm", "lattice_lengths_A": [2.923, 2.923, 4.207], "face": "(001)", "cells_in_the_ending": 1, "outer_planes_before_relaxing": "AlN, TiN at 2.1 Å", "on_the_relaxed_bare_face": "each element's outermost atom lies at a depth of 0.0 Å for N, 0.1 Å for Al and 2.2 Å for Ti", "note": "The lattice lengths are the unstrained crystal's, and the bare levels the strained film's.", "bare_work_function_eV": 2.64}, "fit": "2 cells of TiAlN₂(001) on 1 of Ba₂ZrO₄(001), with [1-10] along [010], in 17.5 Å² and 45 atoms; the film is strained by +1.1% and +1.1% in the plane and −0.5% along its normal", "values": {"electron_barrier_eV": 0.05, "hole_barrier_eV": 4.56, "work_of_separation_J_per_m2": 1.49, "shortest_distance_across_A": 1.86, "interface_dipole_eV": 2.43}, "standard_errors": {"electron_barrier_eV": 0.2, "hole_barrier_eV": 0.2, "interface_dipole_eV": 0.2}, "definitions": {"electron_barrier_eV": "The substrate's conduction edge less the Fermi level.", "hole_barrier_eV": "The Fermi level less the substrate's valence edge.", "work_of_separation_J_per_m2": "The energy to part the interface into two relaxed slabs, with the film still strained.", "shortest_distance_across_A": "The shortest distance between an atom of the substrate and one of the film.", "interface_dipole_eV": "How far joining raises the film's levels against the substrate's, from where a common vacuum level puts them.", "standard_errors": "Rough allowances for tied endings, a field in a slab, charge in r²SCAN's bands or a semimetal's gap on the k-mesh. They aren't statistical, and leave out the method's own error."}, "search": ["the learned potential PET-MAD, with D3's dispersion, relaxed 32 placings of 2 pairs of endings, and has a work of separation of 1.82 J/m² for this one", "Ba₂ZrO₄ ends, before relaxing and in one cell of its face, in BaO, ZrO₂ at 2.1 Å", "TiAlN₂ ends, before relaxing and in one cell of its face, in AlN, TiN at 2.1 Å", "TiAlN₂'s indices are on its ordered cell's axes, and its (001) is the (100) face of its parent rock salt"], "other_endings": ["in the same DFT with TiAlN₂ ending in TiN, AlN at 2.1 Å, which ranks 0.34 J/m² behind: electron barrier 0.06 eV, hole barrier 4.55 eV, dipole +1.46 eV and work of separation 1.14 J/m², with a bare work function of 1.68 eV for TiAlN₂ and Ti–O nearest across (its joined cell's furthest atom, of Ti, moved 0.24 Å; less sure, for charge in r²SCAN's own bands)"], "bonding": "shortest distance across 1.86 Å (Al–O, the film's atom first); contacts within 1.17 times their covalent radii and 0.7 Å of both atoms' shortest: Al–O 5.7 per nm² at 1.86 Å, Al–Ba 5.7 per nm² at 2.91 Å, N–Ba 22.9 per nm² at 3.28–3.30 Å", "structure": {"cell_A": [[4.182, 0.0, 0.0], [0.0, 4.182, 0.0], [0.0, 0.0, 44.8]], "symbols": "O Ba Zr O O Ba O O Ba Zr O O Ba O O Ba Zr O O Ba O Ti N Al N Ti N Al N Ti N Al N Ti N Al N Ti N Al N Ti N Al N", "substrate_atoms": 21, "positions_from_the_learned_potential_A": [[4.17, 0.0, 7.2], [2.09, 2.09, 7.32], [4.18, 0.0, 9.26], [2.09, 4.18, 9.27], [4.18, 2.09, 9.27], [2.09, 2.09, 11.27], [4.18, 0.01, 11.41], [2.09, 2.09, 13.88], [0.0, 0.0, 14.01], [2.09, 2.09, 16.0], [0.0, 2.09, 16.0], [2.09, 0.0, 16.0], [0.0, 0.0, 17.98], [2.09, 2.09, 18.11], [4.18, 4.17, 20.66], [2.09, 2.09, 20.68], [4.18, 4.17, 22.7], [2.09, 4.17, 22.75], [4.18, 2.08, 22.75], [2.09, 2.09, 24.6], [0.0, 4.17, 24.89], [2.09, 4.16, 37.56], [2.09, 2.07, 37.6], [2.09, 2.07, 35.57], [2.09, 4.16, 35.57], [2.09, 4.16, 33.5], [2.09, 2.07, 33.5], [2.1, 2.07, 31.44], [2.09, 4.16, 31.44], [2.09, 4.16, 29.35], [2.09, 2.07, 29.4], [2.1, 2.07, 27.49], [2.09, 4.16, 27.18], [4.18, 2.07, 37.56], [4.18, 4.16, 37.6], [0.0, 4.16, 35.57], [0.0, 2.07, 35.57], [0.0, 2.07, 33.5], [0.0, 4.16, 33.5], [0.0, 4.16, 31.43], [0.0, 2.07, 31.44], [0.0, 2.07, 29.35], [0.0, 4.16, 29.46], [0.0, 4.17, 26.74], [4.18, 2.07, 27.18]], "relaxed_positions_A": [[4.17, 0.0, 7.2], [2.09, 2.09, 7.32], [4.18, 0.0, 9.26], [2.09, 4.18, 9.27], [4.18, 2.09, 9.27], [2.09, 2.09, 11.27], [4.18, 0.01, 11.41], [2.09, 2.09, 13.88], [0.0, 0.0, 14.01], [2.09, 2.09, 16.0], [0.0, 2.09, 16.0], [2.09, 0.0, 16.0], [0.0, 0.0, 17.98], [2.09, 2.09, 18.11], [4.18, 4.17, 20.62], [2.09, 2.09, 20.71], [4.18, 4.17, 22.7], [2.09, 4.17, 22.72], [4.18, 2.08, 22.72], [2.09, 2.08, 24.61], [0.0, 4.17, 24.87], [2.09, 4.16, 37.63], [2.09, 2.07, 37.68], [2.1, 2.07, 35.64], [2.09, 4.16, 35.64], [2.1, 4.16, 33.58], [2.1, 2.07, 33.58], [2.1, 2.07, 31.47], [2.1, 4.16, 31.5], [2.09, 4.16, 29.37], [2.09, 2.07, 29.42], [2.09, 2.07, 27.52], [2.09, 4.16, 27.15], [4.18, 2.07, 37.63], [4.18, 4.16, 37.68], [0.01, 4.16, 35.64], [0.0, 2.07, 35.64], [0.0, 2.07, 33.58], [0.0, 4.16, 33.58], [0.0, 4.16, 31.47], [0.0, 2.07, 31.5], [0.0, 2.07, 29.37], [0.0, 4.16, 29.48], [0.0, 4.17, 26.73], [4.18, 2.07, 27.15]], "largest_force_eV_per_A": 0.076}, "notes_on_the_results": {"warnings": ["The Fermi level has reached r²SCAN's own conduction band, whose carriers hold it back, so the barriers are less sure. The edges are read just behind the relaxed atoms."]}, "run_times": ["structure search with the learned potential PET-MAD and D3 (45 atoms): 84 s on 16 vCPUs (Intel Xeon).", "r²SCAN+rVV10 potentials and edges of a bulk crystal in our DFT code (7 atoms): 8 s on 16 vCPUs (AMD EPYC).", "HSE06 band edges of a bulk crystal in our DFT code (7 atoms): 9 s on 16 vCPUs (AMD EPYC).", "r²SCAN+rVV10 relaxation of a slab in our DFT code, 2 runs (45 atoms): 580 to 827 s each on 16 vCPUs (AMD EPYC, Intel Xeon).", "r²SCAN+rVV10 single point of a slab in our DFT code, 2 runs (45 atoms): 193 to 277 s each on 16 vCPUs (AMD EPYC).", "r²SCAN+rVV10 relaxation of a slab in our DFT code, 3 runs (21 to 24 atoms): 33 to 59 s each on 16 vCPUs (AMD EPYC, Intel Xeon).", "r²SCAN+rVV10 single point of a slab in our DFT code, 3 runs (21 to 24 atoms): 10 to 20 s each on 16 vCPUs (AMD EPYC)."]}